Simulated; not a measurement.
{"formula": "Gd11Y5O24", "space_group": "C2", "property": "orbital make-up of the electronic states", "method": {"name": "r²SCAN, with Löwdin's projections of the states", "program": "our DFT code", "known_error": "In our tests on 61 crystals, our DFT code and VASP agreed within 0.05 eV on a centre and 1 point on a share nine times in ten, but another choice of orbitals often changes a share by 10 to 60% of itself, and typically moves a centre by 0.1 eV, or by 0.3 for an early metal's d and 0.7 for a metal's p."}, "notes": ["Our DFT code projects the states on free atoms' orbitals, made orthogonal by Löwdin's method, and our own script averages over energy, so counts and shares are approximate.", "A shell's centre is the mean energy of the middle 80% of its filled states, over all its element's atoms, and its marks are the means around their 10% and 90% points. Its count includes its share of the bonds, so a formally empty shell has one too.", "What a shell has below the lowest energy that is counted, as in the 2s bands of N, O and F, is left out, so its count can be short.", "r²SCAN puts Gd's filled 4f states about 3 eV too high, and its empty ones too low.", "Energies are from the valence-band top, and states are counted down to −12 eV. A shell may have gaps between its marks, so its centre is a mean and needn't be a level. Weight in a distant band can pull a mark far out, and the centre too.", "The shares of the highest filled and the lowest empty state are means over any states that are degenerate with them. Those within 0.3 eV can differ, since a flatter band nearby can outweigh that state.", "The d shells of Gd and Y are wide enough to take in part of the neighbours' states, so their weight in the filled states can be too high.", "These states are calculated without spin–orbit coupling, which would split Gd 4f.", "The remaining notes are on the crystal's structure and ground state.", "The gap in r²SCAN is typically 20 to 30% too narrow, by our tests.", "r²SCAN can choose the wrong magnetic order, or give one to a crystal that really has none."], "caution": "Some of these results are doubtful; see the notes after them.", "structure": {"cell": {"a": 15.182, "b": 10.738, "c": 10.741, "beta": 134.95}, "sites": [["Gd", "2a", 0, -0.0003, 0], ["Gd", "2a", 0, 0.5, 0], ["Gd", "2b", 0, 0.4355, 0.5], ["Gd", "4c", 0.2173, 0.9673, 0.4679], ["Gd", "4c", 0.2181, 0.4677, 0.9682], ["Gd", "4c", 0.2495, 0.217, 0.7171], ["Gd", "4c", 0.2498, 0.7182, 0.7816], ["Y", "2b", 0, 0.9346, 0.5], ["Y", "4c", 0.0005, 0.217, 0.7499], ["Y", "4c", -0.0002, 0.7181, 0.2502], ["O", "4c", 0.0962, 0.0871, 0.4871], ["O", "4c", 0.0976, 0.3463, 0.9868], ["O", "4c", 0.0978, 0.5892, 0.7084], ["O", "4c", 0.0978, 0.8463, 0.2086], ["O", "4c", 0.1279, 0.8588, 0.7786], ["O", "4c", 0.1288, 0.0783, 0.9769], ["O", "4c", 0.1287, 0.3563, 0.4761], ["O", "4c", 0.1288, 0.5782, 0.2814], ["O", "4c", 0.1375, 0.816, 0.5175], ["O", "4c", 0.1394, 0.6204, 0.0179], ["O", "4c", 0.1396, 0.1202, 0.2616], ["O", "4c", 0.1396, 0.3155, 0.7608]], "relaxed_in": "r²SCAN", "starting_structure": "a guess, made by putting other elements into another crystal's structure, and relaxing or resizing it with learned potentials"}, "values": {"filled_shells": {"Gd 5d": {"electrons_per_atom": 1.2, "centre_eV": -2.03, "lower_mark_eV": -2.8, "upper_mark_eV": -0.9}, "Gd 4f": {"electrons_per_atom": 7.1, "centre_eV": -1.84, "lower_mark_eV": -2.3, "upper_mark_eV": -1.0}, "Y 4d": {"electrons_per_atom": 1.2, "centre_eV": -2.04, "lower_mark_eV": -2.8, "upper_mark_eV": -0.9}, "O 2p": {"electrons_per_atom": 4.9, "centre_eV": -1.51, "lower_mark_eV": -2.7, "upper_mark_eV": -0.3}}, "shares_within_0.3_eV_of_the_valence_band_top_percent": {"O 2p": 81, "Gd 4f": 14, "Gd 5d": 2, "Y 4d": 1, "the rest": 3}, "shares_within_0.3_eV_of_the_conduction_band_bottom_percent": {"Gd 4f": 20, "Gd 5d": 11, "Y 4d": 10, "O 2p": 7, "the rest": 52}, "shares_of_the_highest_filled_state_percent": {"O 2p": 83, "Gd 4f": 13, "Gd 5d": 1, "Y 4d": 1, "the rest": 2}, "shares_of_the_lowest_empty_state_percent": {"Gd 4f": 15, "Gd 5d": 10, "Y 4d": 9, "O 2p": 5, "the rest": 61}, "other_spins_edge_below_the_valence_band_top_eV": 0.02, "other_spins_edge_above_the_conduction_band_bottom_eV": 0.02, "top_and_bottom_have_opposite_spins": true}, "ground_state": {"method": "r²SCAN", "program": "our DFT code", "energy_above_hull_meV_per_atom": 0, "magnetic_order": "ferrimagnetic"}, "notes_on_the_results": {"notes": ["The rest of the states lies in shells that aren't named, such as most elements' outer s, or in no orbital, as between the atoms. At the conduction-band bottom it is so large that the named shells are a poor description. Most metals' empty p shells aren't projected on, so their neighbours' counts and shares take in part of that weight."]}, "run_times": {"this_property": ["Our DFT code, r²SCAN single point with density of states (40 atoms, 4×4×4 k-mesh, 8×8×8 k-mesh for the density of states, spin-polarised): 18 min on 16 vCPUs (AMD EPYC)."]}}